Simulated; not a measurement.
{"material": "amorphous La₆₂Si₂₀Al₁₈ oxide", "family": "silicate, aluminate and oxynitride glasses", "design": {"Al": 18, "Mg": 0, "Sr": 0, "La": 62, "Y": 0, "Sc": 0, "Ta": 0, "Ti": 0, "nitrogen": 0}, "nominal_atomic_percent": {"La": 23.85, "Si": 7.69, "Al": 6.92, "O": 61.54}, "method": "One small cell of this glass, which a learned potential quenched from the melt. r²SCAN in the DFT code relaxed the atoms without spin, in a cell whose volume the potential had set, and HSE06 was run on the result. A gap lies between a cell's highest filled and lowest empty levels at Γ, so tail and defect states count. The formation energy is from the elements' crystals and O₂ and N₂ molecules, with no correction. The quench is many orders of magnitude faster than any real melt's, and the glass has no hydrogen or pores, so a deposited film may be denser or lighter. This composition may crystallise or unmix when it is really melted.", "check_against_measurements": "None of these values has been checked against measurements.", "atoms_in_the_cell": {"Al": 6, "La": 18, "O": 48, "Si": 6}, "shows_crystalline_order": false, "formation_energy_ev_per_atom": -3.463, "r2scan_gap_ev": 4.202, "hse06_gap_ev": 5.236, "relaxation": {"converged": true, "steps": 7, "energy_change_ev": -0.137, "largest_force_left_ev_per_angstrom": 0.031}, "structure_from_the_learned_potential": {"cubic_cell_side_angstrom": 10.568, "positions_angstrom": {"Al": [[3.879, 3.981, 0.928], [5.976, 1.462, 1.019], [9.819, 0.078, 1.642], [6.96, 4.195, 0.267], [7.32, 1.461, 6.253], [1.563, 9.206, 2.886]], "La": [[7.334, 9.877, 3.349], [4.993, 7.244, 2.726], [2.77, 8.232, 6.598], [10.1, 3.906, 1.41], [2.481, 4.281, 5.021], [8.037, 7.708, 0.378], [8.511, 5.349, 7.982], [10.312, 6.83, 4.752], [4.104, 0.803, 4.353], [9.026, 1.489, 9.243], [6.252, 3.604, 3.723], [4.977, 2.787, 8.183], [2.307, 1.171, 0.7], [1.476, 8.141, 10.108], [10.555, 0.454, 5.368], [4.945, 6.358, 8.997], [1.63, 4.545, 9.073], [6.821, 9.013, 7.35]], "O": [[8.84, 3.898, 3.623], [3.343, 5.42, 1.927], [7.172, 7.197, 8.789], [5.656, 4.536, 1.423], [2.5, 0.451, 6.304], [8.887, 9.616, 8.54], [0.789, 8.88, 7.744], [7.316, 7.649, 2.666], [8.73, 2.444, 5.892], [3.916, 3.01, 3.806], [1.975, 3.482, 0.713], [5.749, 10.564, 0.09], [7.803, 10.436, 5.662], [6.153, 1.286, 2.766], [7.029, 5.292, 6.025], [8.316, 5.259, 0.632], [0.48, 2.745, 4.674], [3.275, 9.52, 0.232], [6.58, 4.362, 9.108], [7.015, 1.316, 7.969], [2.283, 7.641, 2.409], [5.828, 2.117, 5.65], [1.044, 6.076, 0.614], [2.936, 1.284, 8.893], [2.443, 3.035, 7.149], [3.885, 4.384, 9.737], [5.041, 9.213, 4.035], [4.546, 4.795, 6.92], [0.438, 1.311, 7.728], [0.899, 5.374, 3.114], [2.404, 0.164, 2.932], [5.382, 7.933, 0.384], [1.819, 6.471, 5.636], [4.776, 9.018, 8.652], [9.525, 0.328, 3.336], [9.968, 3.793, 9.309], [4.416, 2.261, 0.811], [8.36, 9.936, 1.039], [7.334, 2.458, 0.432], [9.966, 4.811, 5.942], [0.544, 9.449, 1.443], [9.132, 7.698, 6.698], [10.337, 1.504, 0.75], [2.618, 6.797, 8.629], [4.929, 5.607, 4.443], [9.939, 7.252, 9.187], [0.883, 8.921, 4.491], [5.203, 7.267, 6.573]], "Si": [[5.485, 5.759, 5.98], [9.824, 8.398, 8.006], [2.049, 1.469, 7.54], [1.874, 6.082, 2.02], [4.799, 9.334, 10.261], [9.633, 3.505, 5.004]]}}, "structure_relaxed_by_dft": {"cubic_cell_side_angstrom": 10.568, "positions_angstrom": {"Al": [[3.874, 3.999, 0.904], [5.979, 1.486, 1.011], [9.825, 0.09, 1.672], [6.976, 4.205, 0.275], [7.33, 1.471, 6.265], [1.539, 9.199, 2.881]], "La": [[7.327, 9.928, 3.352], [4.98, 7.283, 2.714], [2.784, 8.243, 6.596], [10.104, 3.9, 1.393], [2.504, 4.254, 5.031], [8.031, 7.75, 0.384], [8.496, 5.315, 7.997], [10.324, 6.794, 4.756], [4.079, 0.791, 4.331], [9.033, 1.466, 9.282], [6.235, 3.624, 3.748], [4.954, 2.747, 8.197], [2.321, 1.173, 0.675], [1.46, 8.168, 10.105], [10.502, 0.408, 5.425], [4.958, 6.354, 9.023], [1.61, 4.578, 9.045], [6.849, 9.015, 7.354]], "O": [[8.864, 3.912, 3.66], [3.349, 5.454, 1.862], [7.184, 7.171, 8.776], [5.651, 4.566, 1.391], [2.466, 0.465, 6.289], [8.913, 9.533, 8.596], [0.788, 8.894, 7.732], [7.267, 7.706, 2.618], [8.734, 2.465, 5.931], [3.92, 3.035, 3.768], [1.966, 3.486, 0.701], [5.748, 0.024, 0.074], [7.848, 10.452, 5.684], [6.117, 1.312, 2.763], [6.984, 5.262, 6.042], [8.321, 5.28, 0.636], [0.487, 2.702, 4.73], [3.28, 9.516, 0.177], [6.583, 4.347, 9.109], [7.022, 1.303, 7.98], [2.281, 7.643, 2.412], [5.825, 2.091, 5.652], [1.024, 6.095, 0.614], [2.959, 1.256, 8.863], [2.411, 3.028, 7.156], [3.846, 4.392, 9.7], [5.057, 9.213, 4.066], [4.505, 4.769, 6.907], [0.435, 1.282, 7.796], [0.94, 5.363, 3.107], [2.42, 0.129, 2.875], [5.407, 7.968, 0.355], [1.818, 6.468, 5.688], [4.815, 9.068, 8.612], [9.55, 0.319, 3.367], [9.95, 3.75, 9.367], [4.426, 2.288, 0.743], [8.351, 9.987, 1.061], [7.363, 2.478, 0.46], [9.999, 4.793, 5.972], [0.487, 9.399, 1.452], [9.136, 7.741, 6.641], [10.381, 1.491, 0.769], [2.652, 6.858, 8.648], [4.907, 5.629, 4.457], [9.982, 7.143, 9.095], [0.878, 8.904, 4.495], [5.176, 7.251, 6.601]], "Si": [[5.45, 5.75, 5.997], [9.848, 8.346, 7.98], [2.032, 1.459, 7.545], [1.881, 6.095, 2.002], [4.806, 9.358, 10.221], [9.654, 3.491, 5.028]]}}, "run_times": ["a learned potential's quench at 7 K/ps in LAMMPS, 4 melts to a run, 4 runs (398 to 403 atoms): 3,754 to 3,814 s each on 4 vCPUs (AMD EPYC).", "a learned potential's quench of 6 small cells in LAMMPS (78 atoms): 210 s on 4 vCPUs (AMD EPYC).", "r²SCAN relaxation, 6 runs (78 atoms): 32 to 100 s each on 16 vCPUs (AMD EPYC, Intel Xeon).", "r²SCAN single point, 6 runs (78 atoms): 8 to 29 s each on 16 vCPUs (AMD EPYC, Intel Xeon).", "HSE06 single point, 6 runs (78 atoms): 18 to 83 s each on 16 vCPUs (AMD EPYC, Intel Xeon)."]}